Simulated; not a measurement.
{"series": "Adsorption of the compounds SiX4 on hydroxylated bixbyite In₂O₃(111), with 3.4 bridging OH per nm²", "what_changes": "the ligands", "about": "These values are gathered from the members' own records, and the series may have further members that aren't given here. A pair of members is compared in the methods that have both. The methods disagree on it if two put it in opposite orders, each by more than any stated margin, and it's otherwise too close to tell if one is within that margin. Signs are counted likewise. A percentage is null where the mean size is within the margin. Agreement between methods doesn't show that they're right.", "quantities": [{"quantity": "adsorption energy, in eV", "methods_and_checks": ["Plane-wave PAW DFT, with one adsorbate in a periodic slab's cell. A learned potential proposed the poses, r²SCAN+rVV10 relaxed the best, and the other functionals took its lowest structure, which they relaxed again on metals and left as it was elsewhere, so another form may be lower in them. Each value is for the lowest structure found in which the adsorbate stays whole, counted from the clean slab and the free adsorbate, and is negative for binding. A member that reacted in every start, or in effect in its lowest structure, is missing. Reactions weren't searched for and no barrier was calculated, so a member with no remark on a lower product may be only metastable too. Members can also differ in their cell, as each one's coverage shows, and unlike surfaces in their slab's thickness and in how fully they're ended."], "members": [{"member": "SiF4", "note": "0.6 per nm²; Si bonded to the surface's O at 1.68 Å, hydrogen-bonded; its class is unchecked against measurements", "r²SCAN+rVV10": -1.69, "rev-vdW-DF2": -1.26, "RPBE-D3": -1.0, "HSE06-D3": -1.65, "ωB97M-V": -1.69}, {"member": "SiCl4", "note": "0.6 per nm²; Si bonded to the surface's O at 1.62 Å, hydrogen-bonded, with 1 Si–Cl bond much stretched, with 1 In–O bond of the slab opened; the search also met a lower product of a reaction, at -2.89 eV in r²SCAN+rVV10; its class is unchecked against measurements; its own record has a doubt", "r²SCAN+rVV10": -1.51, "rev-vdW-DF2": -1.19, "RPBE-D3": -1.05, "HSE06-D3": -1.73, "ωB97M-V": -1.55}, {"member": "SiMe4", "note": "0.6 per nm²; no bond to the surface; its class is unchecked against measurements; its own record has a doubt", "r²SCAN+rVV10": -0.6, "rev-vdW-DF2": -0.46, "RPBE-D3": -0.56, "HSE06-D3": -0.69, "ωB97M-V": -0.62}, {"member": "Si(OEt)4", "note": "0.6 per nm²; Si bonded to the surface's O at 1.79 Å; its class is unchecked against measurements", "r²SCAN+rVV10": -2.01, "rev-vdW-DF2": -1.4, "RPBE-D3": -1.06, "HSE06-D3": -1.96, "ωB97M-V": -2.08}], "agreement": {"margin": 0.05, "all methods": {"on_each_member's_sign": {"agree": 4, "disagree": 0}, "on_each_pair's_order": {"agree": 4, "disagree": 1, "too_close_to_tell": 1}}, "rev-vdW-DF2 against r²SCAN+rVV10": {"on_each_member's_sign": {"agree": 4, "disagree": 0}, "on_each_pair's_order": {"agree": 6, "disagree": 0}, "mean_difference": 0.375, "mean_absolute_difference_as_percent_of_the_mean_size": 25.8, "mean_absolute_difference_in_changes_between_members_as_percent_of_their_mean_size": 34.5}, "RPBE-D3 against r²SCAN+rVV10": {"on_each_member's_sign": {"agree": 4, "disagree": 0}, "on_each_pair's_order": {"agree": 4, "disagree": 0, "too_close_to_tell": 2}, "mean_difference": 0.535, "mean_absolute_difference_as_percent_of_the_mean_size": 36.8, "mean_absolute_difference_in_changes_between_members_as_percent_of_their_mean_size": 67.1}, "HSE06-D3 against r²SCAN+rVV10": {"on_each_member's_sign": {"agree": 4, "disagree": 0}, "on_each_pair's_order": {"agree": 5, "disagree": 1}, "mean_difference": -0.055, "mean_absolute_difference_as_percent_of_the_mean_size": 6.9, "mean_absolute_difference_in_changes_between_members_as_percent_of_their_mean_size": 21.3}, "ωB97M-V against r²SCAN+rVV10": {"on_each_member's_sign": {"agree": 4, "disagree": 0}, "on_each_pair's_order": {"agree": 6, "disagree": 0}, "mean_difference": -0.0325, "mean_absolute_difference_as_percent_of_the_mean_size": 2.2, "mean_absolute_difference_in_changes_between_members_as_percent_of_their_mean_size": 5.2}}}]}